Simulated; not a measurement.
{"formula": "Ba7Zr(BO3)6", "space_group": "R-3", "property": "Bader charges", "method": {"name": "r²SCAN, with Bader's analysis of the density", "program": "our DFT code", "known_error": "In our tests on over 100 crystals, our DFT code's and VASP's mean charges of an element differed by 0.01 e in the median, and by about 0.3 e at most, in perchlorates, where our DFT code's match a calculation with all the electrons."}, "notes": ["Sites are numbered by element in the order of the structure's list, and are given only where an element's atoms differ by 0.05 e or more.", "A Bader charge is not an oxidation state: in a salt it's usually smaller, and in an alloy it also counts how the atoms share the space.", "Our own script averages the atoms' charges, and gives any maximum of the density on a bond between two like atoms of a non-metal or metalloid to those atoms.", "The remaining notes are on the crystal's structure and ground state.", "The gap in r²SCAN is typically 20 to 30% too narrow, by our tests."], "values": {"mean_charges_e": {"Ba": 1.63, "Zr": 2.71, "B": 2.39, "O": -1.58}, "charges_of_unlike_sites_e": {"O1": -1.6, "O2": -1.54, "O3": -1.6}, "mean_basin_volumes_Å3": {"Ba": 24.3, "Zr": 10.0, "B": 1.7, "O": 16.3}}, "structure": {"cell": {"a": 13.146, "c": 9.697}, "sites": [["Ba", "3a", 0, 0, 0], ["Ba", "18f", 0.0396, 0.4667, 0.309], ["Zr", "3b", 0, 0, 0.5], ["B", "18f", 0.0583, 0.1952, 0.248], ["O", "18f", -0.0032, 0.7459, 0.7961], ["O", "18f", 0.0382, 0.1495, 0.3839], ["O", "18f", 0.0443, 0.8656, 0.1677]], "relaxed_in": "r²SCAN", "starting_structure": "a guess, made by putting other elements into another crystal's structure, and relaxing or resizing it with learned potentials"}, "ground_state": {"method": "r²SCAN", "program": "our DFT code", "energy_above_hull_meV_per_atom": 0, "magnetic_order": "none"}, "run_times": {"this_property": ["Our DFT code, r²SCAN single point with Bader charges (32 atoms, 100 k-points): 18 s on 16 vCPUs (AMD EPYC)."]}}